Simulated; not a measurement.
{"material": "P-4m2 InGaAs₂(100) [zincblende (110)] on I-42d AgGaSe₂(101)", "family": "junctions of semiconductors and insulators", "design": {"substrate": "AgGaSe2", "film": "InGaAs2", "fit": 1}, "method": "One abrupt interface between two stoichiometric slabs in vacuum, at 0 K, with the film strained to the substrate. Indices are on the axes of each space group's standard setting. Each crystal was relaxed beforehand in r²SCAN+rVV10 in VASP. The learned potential PET-MAD ranked its faces and endings, and with D3 chose the arrangement, and but for magnetic metals and some other magnets set the film's thinning and inner displacements and each slab's far face, which DFT holds as they are. r²SCAN+rVV10 in our DFT code (PAW, 480 eV, dipole correction) relaxed up to 6 Å on each side of the interface, and the same atoms of each slab alone, for up to three pairs of endings. The values are those of the pair with the highest work of separation less the cost of its two cuts, which is the potential's less what the bare slabs gain in DFT. Band edges are those of the unstrained bulk crystals in HSE06, plus any spin–orbit shift from r²SCAN in VASP, lined up by the atoms' potentials in each slab's middle, and followed to the interface along any field there.", "check_against_measurements": {"summary": "The valence offsets were compared with published measurements on 103 pairs, whatever face was measured, and the conduction offsets on 40, many of them derived from measured gaps. They were 0.91 and 0.93 eV off (root mean square). Half of the valence offsets were within 0.38 eV, but 19 missed by over 1 eV, and the worst by 3.9 eV. Sorted afterwards, those with a face that is said to be made neutral by a partly filled plane, or with a warning of a field, did no better than predicting no change, and those with a gap of over 6 eV were about 1.2 eV off. The work and the dipole are unchecked. About a fifth of the library was added after this comparison: most of its magnets, ordered alloys and semimetals, every crystal of over 24 atoms, and those with Pr, Nd or a noble gas.", "properties": {"valence offset": {"bar": "missed, with a mean error in a change of 0.92 eV, against a bar of 0.35 and 1.76 for predicting no change", "least_change_taken_as_resolved": "0.95 eV"}, "conduction offset": {"bar": "missed, with a mean error in a change of 0.70 eV, against a bar of 0.35 and 1.42 for predicting no change", "least_change_taken_as_resolved": "0.95 eV"}}}, "known_limit": "Our DFT code often warns that a k-mesh, which is shifted off Γ, lacks the crystal's symmetry. For 107 bulk crystals with that warning, the HSE06 gaps were within 0.1 eV of VASP's. Its effect on the slabs is untested.", "warnings": ["Under this face, InGaAs₂'s ordered cell has planes with unlike shares of In and Ga, where a random alloy's are alike. So its bare levels and the values belong to this ordering and ending, and needn't be the alloy's.", "InGaAs₂ is a small ordered cell, which stands for a crystal whose mixed atoms are usually disordered. Its gap and band edges may differ from a random one's by a few tenths of an eV.", "Nothing tests how far the two crystals would react in time, or whether this interface could be grown. Other faces, endings or oxygen contents can give very different values."], "substrate": {"formula": "AgGaSe2", "space_group": "I-42d", "lattice_lengths_A": [5.982, 5.982, 10.955], "face": "(101)", "cells_in_the_ending": 1, "outer_planes_before_relaxing": "Se, Ga at 0.5 Å, Se at 1.2 Å, Ga at 1.8 Å", "on_the_relaxed_bare_face": "each element's outermost atom lies at a depth of 0.0 Å for Se, 1.1 Å for Ga and 3.0 Å for Ag", "hse06_gap_eV": 1.39, "r2scan_rvv10_gap_without_spin_orbit_coupling_eV": 0.83, "spin_orbit_coupling_included": true, "bare_ionisation_energy_eV": 5.99, "bare_electron_affinity_eV": 4.6}, "film": {"formula": "InGaAs2", "space_group": "P-4m2", "lattice_lengths_A": [4.129, 4.129, 5.929], "face": "(100)", "cells_in_the_ending": 1, "outer_planes_before_relaxing": "InAs, GaAs at 2.1 Å", "on_the_relaxed_bare_face": "each element's outermost atom lies at a depth of 0.0 Å for As, 0.6 Å for In and 2.2 Å for Ga", "note": "The lattice lengths are the unstrained crystal's, and the bare levels the strained film's.", "hse06_gap_eV": 0.56, "r2scan_rvv10_gap_without_spin_orbit_coupling_eV": 0.33, "spin_orbit_coupling_included": true, "bare_ionisation_energy_eV": 4.97, "bare_electron_affinity_eV": 4.41}, "fit": "3 cells of InGaAs₂(100) on 2 of AgGaSe₂(101), with [001] along [010], in 74.7 Å² and 152 atoms; the film is strained by +0.9% and +0.8% in the plane and −0.4% along its normal", "values": {"valence_offset_eV": 0.55, "conduction_offset_eV": -0.28, "work_of_separation_J_per_m2": 0.59, "shortest_distance_across_A": 2.43, "interface_dipole_eV": -0.47, "alignment": "straddling (type I), with the lower conduction edge in InGaAs₂ and the higher valence edge in InGaAs₂"}, "standard_errors": {"valence_offset_eV": 0.03, "conduction_offset_eV": 0.03, "interface_dipole_eV": 0.09, "shortest_distance_across_A": 0.01}, "definitions": {"valence_offset_eV": "The film's valence edge less the substrate's.", "conduction_offset_eV": "The film's conduction edge less the substrate's.", "work_of_separation_J_per_m2": "The energy to part the interface into two relaxed slabs, with the film still strained.", "shortest_distance_across_A": "The shortest distance between an atom of the substrate and one of the film.", "interface_dipole_eV": "How far joining raises the film's levels against the substrate's, from where a common vacuum level puts them.", "standard_errors": "Rough allowances for tied endings, a field in a slab, charge in r²SCAN's bands or a semimetal's gap on the k-mesh. They aren't statistical, and leave out the method's own error."}, "search": ["the learned potential PET-MAD, with D3's dispersion, relaxed 128 placings of 4 pairs of endings, and has a work of separation of 0.54 J/m² for this one", "AgGaSe₂ ends, before relaxing and in one cell of its face, in Se, Ga at 0.5 Å, Se at 1.2 Å, Ga at 1.8 Å", "InGaAs₂ ends, before relaxing and in one cell of its face, in InAs, GaAs at 2.1 Å", "InGaAs₂'s indices are on its ordered cell's axes, and its (100) is the (110) face of its parent zincblende"], "other_endings": ["in the same DFT with InGaAs₂ ending in GaAs, InAs at 2.1 Å, which ranks 0.01 J/m² behind: valence offset +0.49 eV, conduction offset −0.34 eV, dipole −0.29 eV and work of separation 0.58 J/m², with a bare ionisation energy of 5.21 eV for InGaAs₂ and As–Se nearest across (its joined cell's furthest atom, of Se, moved 0.62 Å)", "in the same DFT with AgGaSe₂ ending in Ag, Se at 0.7 Å, Ag at 1.3 Å, Se at 2.1 Å, which ranks 0.04 J/m² behind: valence offset +0.67 eV, conduction offset −0.16 eV, dipole −0.15 eV and work of separation 0.55 J/m², with a bare ionisation energy of 5.78 eV for AgGaSe₂ and As–Ag nearest across (its joined cell's furthest atom, of Ag, moved 1.72 Å; less sure, for a rearranged joined cell)", "another pair of endings ties with the first, in this ranking or in the potential's alone, so its values could have come first"], "bonding": "shortest distance across 2.43 Å (As–Se, the film's atom first); contacts within 1.17 times their covalent radii and 0.7 Å of both atoms' shortest: As–Se 1.3 per nm² at 2.43 Å, As–Ga 1.3 per nm² at 2.49 Å, In–Ga 1.3 per nm² at 2.63 Å, In–Se 2.7 per nm² at 2.66–2.79 Å", "structure": {"cell_A": [[5.982, 0.0, 0.0], [0.0, 12.482, 0.0], [0.0, 0.0, 64.0]], "symbols": "Ag Se Ag Se Ga Se Ga Se Ag Se Ag Se Ga Se Ga Se Ag Se Ag Se Ga Se Ga Se Ag Se Ag Se Ga Se Ga Se Ag Se Ag Se Ga Se Ga Se Ag Se Ag Se Ga Se Ga Se Ag Se Ag Se Ga Se Ga Se Ag Se Ag Se Ga Se Ga Se Ag Se Ag Se Ga Se Ga Se Ag Se Ag Se Ga Se Ga Se Ga As In As Ga As In As Ga As In As Ga As In As Ga As In As Ga As In As Ga As In As Ga As In As Ga As In As Ga As In As Ga As In As Ga As In As Ga As In As Ga As In As Ga As In As Ga As In As Ga As In As Ga As In As", "substrate_atoms": 80, "positions_from_the_learned_potential_A": [[2.8, 4.95, 7.63], [3.88, 0.16, 7.08], [5.67, 1.47, 8.42], [4.62, 3.88, 8.91], [0.08, 5.86, 9.24], [1.71, 1.49, 10.02], [3.0, 3.44, 10.66], [1.49, 5.26, 11.14], [5.98, 1.02, 11.96], [4.3, 2.93, 12.62], [5.98, 4.85, 13.28], [1.5, 0.62, 14.09], [2.99, 2.45, 14.59], [1.68, 4.37, 15.25], [5.98, 0.05, 15.9], [4.49, 1.88, 16.4], [5.98, 3.88, 17.21], [4.3, 5.8, 17.87], [2.99, 1.48, 18.53], [1.5, 3.49, 19.34], [2.99, 5.32, 19.84], [4.67, 0.99, 20.5], [5.98, 2.91, 21.15], [4.49, 4.74, 21.65], [2.99, 0.51, 22.46], [1.31, 2.43, 23.12], [2.99, 4.34, 23.78], [4.49, 0.11, 24.59], [5.98, 1.94, 25.09], [4.67, 3.86, 25.75], [5.98, 5.78, 26.4], [1.5, 1.37, 26.9], [2.91, 3.44, 27.65], [1.33, 5.41, 28.42], [5.83, 1.18, 28.94], [4.41, 3.17, 29.83], [0.05, 4.83, 30.38], [1.66, 0.66, 30.8], [3.24, 2.21, 31.79], [1.76, 4.37, 32.13], [5.79, 11.19, 7.63], [0.89, 6.4, 7.08], [2.68, 7.71, 8.42], [1.63, 10.12, 8.91], [3.07, 12.1, 9.24], [4.7, 7.73, 10.02], [0.01, 9.68, 10.66], [4.48, 11.5, 11.14], [2.99, 7.26, 11.96], [1.31, 9.18, 12.62], [2.99, 11.09, 13.28], [4.49, 6.86, 14.09], [5.98, 8.69, 14.59], [4.67, 10.61, 15.25], [2.99, 6.29, 15.9], [1.5, 8.12, 16.4], [2.99, 10.12, 17.21], [1.31, 12.04, 17.87], [5.98, 7.72, 18.53], [4.49, 9.73, 19.34], [5.98, 11.56, 19.84], [1.68, 7.23, 20.5], [2.99, 9.15, 21.15], [1.5, 10.98, 21.65], [5.98, 6.75, 22.46], [4.3, 8.67, 23.12], [5.98, 10.59, 23.78], [1.5, 6.35, 24.59], [2.99, 8.18, 25.09], [1.68, 10.1, 25.75], [2.99, 12.02, 26.4], [4.49, 7.61, 26.9], [5.92, 9.63, 27.65], [4.34, 11.59, 28.33], [3.13, 7.25, 29.18], [1.49, 9.26, 29.72], [2.87, 11.22, 30.2], [4.78, 6.74, 31.23], [0.13, 8.83, 31.63], [4.13, 10.2, 31.98], [2.31, 4.36, 56.16], [3.4, 2.28, 56.92], [4.88, 2.28, 54.7], [0.51, 4.36, 54.51], [1.93, 4.36, 52.48], [3.31, 2.28, 52.54], [4.91, 2.28, 50.46], [0.53, 4.36, 50.46], [1.91, 4.38, 48.4], [3.28, 2.3, 48.4], [4.91, 2.28, 46.34], [0.53, 4.36, 46.34], [1.91, 4.38, 44.29], [3.28, 2.3, 44.29], [4.91, 2.28, 42.23], [0.53, 4.36, 42.23], [1.91, 4.38, 40.18], [3.28, 2.3, 40.18], [4.9, 2.32, 38.13], [0.53, 4.39, 38.11], [1.91, 4.31, 36.06], [3.3, 2.28, 36.07], [4.78, 1.94, 33.92], [0.34, 4.18, 34.09], [2.31, 8.52, 56.16], [3.4, 6.44, 56.92], [4.88, 6.44, 54.7], [0.51, 8.52, 54.51], [1.93, 8.52, 52.48], [3.31, 6.44, 52.54], [4.91, 6.44, 50.46], [0.53, 8.52, 50.46], [1.91, 8.54, 48.4], [3.28, 6.46, 48.4], [4.91, 6.44, 46.34], [0.53, 8.52, 46.34], [1.91, 8.54, 44.29], [3.28, 6.46, 44.29], [4.91, 6.44, 42.23], [0.53, 8.52, 42.23], [1.91, 8.54, 40.18], [3.28, 6.46, 40.18], [4.87, 6.46, 38.07], [0.54, 8.51, 38.07], [2.01, 8.55, 36.04], [3.26, 6.41, 35.93], [5.02, 6.47, 33.99], [0.53, 8.58, 34.05], [2.31, 0.2, 56.16], [3.4, 10.6, 56.92], [4.88, 10.6, 54.7], [0.51, 0.2, 54.51], [1.93, 0.2, 52.48], [3.31, 10.6, 52.54], [4.91, 10.6, 50.46], [0.53, 0.2, 50.46], [1.91, 0.22, 48.4], [3.28, 10.62, 48.4], [4.91, 10.6, 46.34], [0.53, 0.2, 46.34], [1.91, 0.22, 44.29], [3.28, 10.62, 44.29], [4.91, 10.6, 42.23], [0.53, 0.2, 42.23], [1.91, 0.22, 40.18], [3.28, 10.62, 40.18], [4.91, 10.59, 38.14], [0.47, 0.22, 38.23], [1.79, 0.3, 36.19], [3.22, 10.69, 36.13], [5.11, 10.81, 34.38], [0.77, 0.24, 34.02]], "relaxed_positions_A": [[2.8, 4.95, 7.63], [3.88, 0.16, 7.08], [5.67, 1.47, 8.42], [4.62, 3.88, 8.91], [0.08, 5.86, 9.24], [1.71, 1.49, 10.02], [3.0, 3.44, 10.66], [1.49, 5.26, 11.14], [5.98, 1.02, 11.96], [4.3, 2.93, 12.62], [5.98, 4.85, 13.28], [1.5, 0.62, 14.09], [2.99, 2.45, 14.59], [1.68, 4.37, 15.25], [5.98, 0.05, 15.9], [4.49, 1.88, 16.4], [5.98, 3.88, 17.21], [4.3, 5.8, 17.87], [2.99, 1.48, 18.53], [1.5, 3.49, 19.34], [2.99, 5.32, 19.84], [4.67, 0.99, 20.5], [5.98, 2.91, 21.15], [4.49, 4.74, 21.65], [2.99, 0.51, 22.46], [1.31, 2.43, 23.12], [2.99, 4.34, 23.78], [4.49, 0.11, 24.59], [5.98, 1.94, 25.09], [4.67, 3.86, 25.75], [5.98, 5.78, 26.4], [1.5, 1.37, 26.9], [2.91, 3.43, 27.67], [1.33, 5.41, 28.42], [5.81, 1.19, 28.95], [4.42, 3.17, 29.85], [0.07, 4.83, 30.4], [1.67, 0.66, 30.78], [3.24, 2.2, 31.79], [1.77, 4.36, 32.15], [5.79, 11.19, 7.63], [0.89, 6.4, 7.08], [2.68, 7.71, 8.42], [1.63, 10.12, 8.91], [3.07, 12.1, 9.24], [4.7, 7.73, 10.02], [0.01, 9.68, 10.66], [4.48, 11.5, 11.14], [2.99, 7.26, 11.96], [1.31, 9.18, 12.62], [2.99, 11.09, 13.28], [4.49, 6.86, 14.09], [5.98, 8.69, 14.59], [4.67, 10.61, 15.25], [2.99, 6.29, 15.9], [1.5, 8.12, 16.4], [2.99, 10.12, 17.21], [1.31, 12.04, 17.87], [5.98, 7.72, 18.53], [4.49, 9.73, 19.34], [5.98, 11.56, 19.84], [1.68, 7.23, 20.5], [2.99, 9.15, 21.15], [1.5, 10.98, 21.65], [5.98, 6.75, 22.46], [4.3, 8.67, 23.12], [5.98, 10.59, 23.78], [1.5, 6.35, 24.59], [2.99, 8.18, 25.09], [1.68, 10.1, 25.75], [2.99, 12.02, 26.4], [4.49, 7.61, 26.9], [5.93, 9.63, 27.66], [4.34, 11.58, 28.33], [3.14, 7.24, 29.18], [1.5, 9.26, 29.72], [2.88, 11.22, 30.2], [4.78, 6.73, 31.24], [0.13, 8.83, 31.62], [4.12, 10.19, 31.99], [2.3, 4.36, 56.16], [3.4, 2.28, 56.92], [4.88, 2.28, 54.71], [0.5, 4.36, 54.52], [1.93, 4.36, 52.49], [3.31, 2.28, 52.55], [4.9, 2.28, 50.46], [0.52, 4.36, 50.46], [1.91, 4.38, 48.41], [3.28, 2.3, 48.4], [4.9, 2.28, 46.35], [0.52, 4.36, 46.35], [1.91, 4.38, 44.29], [3.28, 2.3, 44.29], [4.9, 2.28, 42.24], [0.52, 4.36, 42.24], [1.91, 4.38, 40.18], [3.28, 2.3, 40.18], [4.9, 2.32, 38.13], [0.53, 4.39, 38.12], [1.91, 4.31, 36.06], [3.3, 2.28, 36.07], [4.79, 1.93, 33.9], [0.33, 4.18, 34.11], [2.3, 8.52, 56.16], [3.4, 6.44, 56.92], [4.88, 6.44, 54.71], [0.5, 8.52, 54.52], [1.93, 8.53, 52.49], [3.31, 6.45, 52.55], [4.9, 6.44, 50.46], [0.52, 8.52, 50.46], [1.91, 8.54, 48.41], [3.28, 6.46, 48.4], [4.9, 6.44, 46.35], [0.52, 8.52, 46.35], [1.91, 8.54, 44.29], [3.28, 6.46, 44.29], [4.9, 6.44, 42.24], [0.52, 8.52, 42.24], [1.91, 8.54, 40.18], [3.28, 6.46, 40.18], [4.88, 6.45, 38.07], [0.54, 8.51, 38.08], [2.01, 8.55, 36.05], [3.26, 6.41, 35.94], [5.02, 6.47, 34.0], [0.54, 8.59, 34.06], [2.3, 0.2, 56.16], [3.4, 10.6, 56.92], [4.88, 10.6, 54.71], [0.5, 0.2, 54.52], [1.93, 0.2, 52.49], [3.31, 10.61, 52.55], [4.9, 10.6, 50.46], [0.52, 0.2, 50.46], [1.91, 0.22, 48.41], [3.28, 10.62, 48.4], [4.9, 10.6, 46.35], [0.52, 0.2, 46.35], [1.91, 0.22, 44.29], [3.28, 10.62, 44.29], [4.9, 10.6, 42.24], [0.52, 0.2, 42.24], [1.91, 0.22, 40.18], [3.28, 10.62, 40.18], [4.9, 10.59, 38.14], [0.47, 0.22, 38.22], [1.78, 0.3, 36.17], [3.22, 10.7, 36.13], [5.11, 10.81, 34.38], [0.79, 0.23, 33.99]], "largest_force_eV_per_A": 0.016}, "run_times": ["structure search with the learned potential PET-MAD and D3 (152 atoms): 822 s on 16 vCPUs (AMD EPYC).", "r²SCAN+rVV10 potentials and edges of a bulk crystal in our DFT code, 2 runs (4 to 8 atoms): 6 to 7 s each on 16 vCPUs (AMD EPYC, Intel Xeon).", "HSE06 band edges of a bulk crystal in our DFT code, 2 runs (4 to 8 atoms): 7 to 15 s each on 16 vCPUs (AMD EPYC).", "r²SCAN+rVV10 relaxation of a slab in our DFT code, 7 runs (72 to 152 atoms): 59 to 704 s each on 16 vCPUs (AMD EPYC, Intel Xeon).", "r²SCAN+rVV10 single point of a slab in our DFT code, 7 runs (72 to 152 atoms): 74 to 499 s each on 16 vCPUs (AMD EPYC, Intel Xeon)."]}